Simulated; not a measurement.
{"material": "P-3m1 Tm₂O₂S(0001) on Fm-3m ZrO₂(111)", "family": "junctions of semiconductors and insulators", "design": {"substrate": "ZrO2 Fm-3m", "film": "Tm2O2S", "fit": 1}, "method": "One abrupt interface between two stoichiometric slabs in vacuum, at 0 K, with the film strained to the substrate. Each crystal was relaxed beforehand in r²SCAN+rVV10 in VASP. The learned potential PET-MAD ranked its faces and endings, and with D3 chose the arrangement, and but for a ferromagnet set the film's thinning and inner displacements and each slab's far face, which DFT holds as they are. r²SCAN+rVV10 in our DFT code (PAW, 480 eV, dipole correction) relaxed up to 6 Å on each side of the interface, and the same atoms of each slab alone, for up to three pairs of endings. The values are those of the pair with the highest work of separation less what its two cuts cost in the potential. Band edges are those of the unstrained bulk crystals in HSE06, plus any spin–orbit shift from r²SCAN in VASP, lined up by the atoms' potentials in each slab's middle, and followed to the interface along any field there.", "check_against_measurements": {"summary": "The valence offsets were compared with published measurements on 103 pairs, whatever face was measured, and the conduction offsets on 40, many of them derived from measured gaps. They were 0.91 and 0.93 eV off (root mean square). Half of the valence offsets were within 0.38 eV, but 19 missed by over 1 eV, and the worst by 3.9 eV. Sorted afterwards, those with a face that is said to be made neutral by a partly filled plane, or with a warning of a field, did no better than predicting no change, and those with a gap of over 6 eV were about 1.2 eV off. The work and the dipole are unchecked. About a fifth of the library was added after this comparison: most of its magnets, ordered alloys and semimetals, every crystal of over 24 atoms, and those with Pr, Nd or a noble gas.", "properties": {"valence offset": {"bar": "missed, with a mean error in a change of 0.92 eV, against a bar of 0.35 and 1.76 for predicting no change", "least_change_taken_as_resolved": "0.95 eV"}, "conduction offset": {"bar": "missed, with a mean error in a change of 0.70 eV, against a bar of 0.35 and 1.42 for predicting no change", "least_change_taken_as_resolved": "0.95 eV"}}}, "known_limit": "Where our DFT code holds a lanthanide's 4f shell in the core, it uses pslibrary's PAW files with an added f projector. That projector was set by agreement with VASP, so a repeat in VASP isn't wholly independent. Our DFT code often warns that a k-mesh, which is shifted off Γ, lacks the crystal's symmetry. For 107 bulk crystals with that warning, the HSE06 gaps were within 0.1 eV of VASP's. Its effect on the slabs is untested.", "warnings": ["The 4f electrons of Tm are held in the core, as for a trivalent atom.", "Nothing tests whether the two crystals would react, or whether this interface could be grown. Other faces, endings or oxygen contents can give very different values."], "caution": "Some of these results are doubtful; see the notes after them.", "substrate": {"formula": "ZrO2", "space_group": "Fm-3m", "lattice_lengths_A": [5.081, 5.081, 5.081], "face": "(111)", "cells_in_the_ending": 1, "outer_planes_before_relaxing": "O, Zr at 0.7 Å, O at 1.5 Å, O at 2.9 Å", "hse06_gap_eV": 5.0, "spin_orbit_coupling_included": true, "bare_ionisation_energy_eV": 7.88, "bare_electron_affinity_eV": 2.89}, "film": {"formula": "Tm2O2S", "space_group": "P-3m1", "lattice_lengths_A": [3.705, 3.705, 6.474], "face": "(0001)", "cells_in_the_ending": 1, "outer_planes_before_relaxing": "O, Tm at 0.6 Å, S at 2.4 Å", "hse06_gap_eV": 4.13, "spin_orbit_coupling_included": true, "bare_ionisation_energy_eV": 6.04, "bare_electron_affinity_eV": 1.91}, "fit": "1 cell of Tm₂O₂S(0001) on 1 of ZrO₂(111), with [2-1-10] along [10-1], in 11.2 Å² and 36 atoms; the film is strained by −3.0% and −3.0% in the plane and +2.5% along its normal", "values": {"valence_offset_eV": 0.99, "conduction_offset_eV": 0.13, "work_of_separation_J_per_m2": 2.39, "shortest_distance_across_A": 2.22, "interface_dipole_eV": -0.85, "alignment": "between types I and II, as the two conduction edges are nearly level"}, "standard_errors": {}, "definitions": {"valence_offset_eV": "The film's valence edge less the substrate's.", "conduction_offset_eV": "The film's conduction edge less the substrate's.", "work_of_separation_J_per_m2": "The energy to part the interface into two relaxed slabs, with the film still strained.", "shortest_distance_across_A": "The shortest distance between an atom of the substrate and one of the film.", "interface_dipole_eV": "How far joining raises the film's levels against the substrate's, from where a common vacuum level puts them."}, "search": ["the learned potential PET-MAD, with D3's dispersion, relaxed 32 placings, and has a work of separation of 2.21 J/m² for this one", "ZrO₂ ends, before relaxing and in one cell of its face, in O, Zr at 0.7 Å, O at 1.5 Å, O at 2.9 Å", "Tm₂O₂S ends, before relaxing and in one cell of its face, in O, Tm at 0.6 Å, S at 2.4 Å", "the potential has no spin, and was given Y in place of Tm"], "other_endings": [], "bonding": "shortest distance across 2.22 Å (Tm–O, the film's atom first); contacts within 1.17 times their covalent radii and 0.7 Å of both atoms' shortest: Tm–O 8.9 per nm² at 2.22 Å, O–Zr 8.9 per nm² at 2.30 Å", "structure": {"cell_A": [[3.593, 0.0, 0.0], [-1.796, 3.111, 0.0], [0.0, 0.0, 53.76]], "symbols": "O Zr O O Zr O O Zr O O Zr O O Zr O O Zr O O Zr O O Tm S Tm O O Tm S Tm O O Tm S Tm O", "substrate_atoms": 21, "positions_from_the_learned_potential_A": [[0.0, 2.07, 7.22], [1.79, 3.1, 8.01], [1.8, 1.04, 8.75], [1.8, 3.11, 10.16], [1.79, 1.03, 10.91], [0.0, 2.07, 11.64], [1.8, 1.04, 13.11], [0.0, 2.07, 13.84], [-0.0, 0.0, 14.57], [0.0, 2.07, 16.04], [-0.0, 0.0, 16.77], [1.8, 1.04, 17.51], [-0.0, 0.0, 18.97], [1.8, 1.04, 19.71], [0.0, 2.07, 20.44], [1.8, 1.04, 21.9], [-0.0, 2.07, 22.63], [0.0, 0.0, 23.36], [-0.0, 2.08, 24.81], [3.59, 0.0, 25.54], [1.8, 1.04, 26.25], [1.79, 1.04, 46.54], [3.59, 0.0, 45.86], [-0.01, 2.08, 43.94], [1.79, 1.04, 42.03], [3.59, 0.0, 41.36], [1.79, 1.04, 39.69], [3.59, 0.0, 39.08], [-0.0, 2.08, 37.21], [1.79, 1.04, 35.34], [3.59, 0.0, 34.73], [1.79, 1.04, 32.98], [3.59, 0.0, 32.33], [-0.0, 2.08, 30.43], [1.79, 1.04, 28.52], [3.59, 0.0, 27.85]], "relaxed_positions_A": [[0.0, 2.07, 7.22], [1.79, 3.1, 8.01], [1.8, 1.04, 8.75], [1.8, 3.11, 10.16], [1.79, 1.03, 10.91], [0.0, 2.07, 11.64], [1.8, 1.04, 13.11], [0.0, 2.07, 13.84], [0.0, 0.0, 14.57], [0.0, 2.07, 16.04], [0.0, 0.0, 16.77], [1.8, 1.04, 17.51], [0.0, 0.0, 18.97], [1.8, 1.04, 19.71], [0.0, 2.07, 20.44], [1.8, 1.04, 21.91], [-0.0, 2.08, 22.64], [-0.0, 0.0, 23.38], [-0.0, 2.08, 24.83], [3.59, 0.0, 25.57], [1.79, 1.04, 26.28], [1.79, 1.04, 46.33], [3.59, 0.0, 45.65], [-0.0, 2.08, 43.73], [1.79, 1.04, 41.82], [3.59, 0.0, 41.15], [1.79, 1.04, 39.48], [3.59, 0.0, 38.87], [-0.0, 2.08, 37.0], [1.79, 1.04, 35.13], [3.59, 0.0, 34.52], [1.79, 1.04, 32.84], [3.59, 0.0, 32.23], [-0.0, 2.08, 30.36], [1.79, 1.04, 28.49], [3.59, 0.0, 27.87]], "largest_force_eV_per_A": 0.056}, "notes_on_the_results": {"warnings": ["The slab of Tm₂O₂S carries a field, by which its levels are put 0.17 eV higher at the interface than in its middle. The values are less sure for that.", "In the slab of Tm₂O₂S, the elements' potentials have shifted from the bulk's by amounts that differ by 0.32 eV, and their mean places its edges."]}, "run_times": ["structure search with the learned potential PET-MAD and D3 (36 atoms): 77 s on 16 vCPUs (AMD EPYC).", "r²SCAN+rVV10 potentials and edges of a bulk crystal in our DFT code, 2 runs (3 to 5 atoms): 3 to 8 s each on 16 vCPUs (AMD EPYC, Intel Xeon).", "HSE06 band edges of a bulk crystal in our DFT code (3 atoms): 7 s on 16 vCPUs (Intel Xeon).", "HSE06 band edges of a bulk crystal in our DFT code (5 atoms): 21 s on 16 vCPUs (AMD EPYC).", "r²SCAN+rVV10 relaxation of a slab in our DFT code, 3 runs (15 to 36 atoms): 30 to 67 s each on 16 vCPUs (AMD EPYC, Intel Xeon).", "r²SCAN+rVV10 single point of a slab in our DFT code, 3 runs (15 to 36 atoms): 10 to 27 s each on 16 vCPUs (AMD EPYC, Intel Xeon)."]}